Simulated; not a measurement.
{"subject": "Diffusion of the Al vacancy along the Σ5 (310)[001] symmetric tilt boundary of RuAl (CsCl type)", "series": ["Vacancies, alone or with a guest, diffusing along the Σ5 (310)[001] symmetric tilt boundary of RuAl (CsCl type), in which the moving element changes", "Diffusion of the Al vacancy along grain boundaries of RuAl (CsCl type), in which the boundary changes"], "method": "Plane-wave PAW r²SCAN, at a cutoff of 450 eV, with no spin–orbit coupling, zero-point energy, tunnelling or entropy. The periodic cell has 156 sites and one defect, 8.9 Å from its images. Its size is fixed, as are the atoms at its second boundary, 12.5 Å away. The perfect crystal's cell has 128 sites, and meshes that are about as dense. A learned potential proposed the defect's forms and the hops between them, some of several atoms at once, within about 4.5 Å of the boundary. An optimiser of ours then relaxed on r²SCAN's forces the forms that might be lowest, and the forms and saddles of the lowest routes, aiming at 0.03 eV/Å, on 4 k-points and with a Gaussian smearing of 0.25 eV. Those runs had no spin. Each relaxed hop was traced from end to end, in steps that move no atom by more than about 1 Å, so a short one may have no points but its ends and its top. No frequencies were calculated. Each energy is a single point on 26 k-points, with a search for lower electronic states, extrapolated from a smearing of 0.15 eV. There the program solves a few k-points and interpolates to the rest, and the search's trials take a coarser mesh. The other methods are such single points on r²SCAN's deciding structures, on 26 k-points, scaled to their own volume of RuAl: PBEsol (360 eV, lengths × 0.9975) and RPBE (360 eV, lengths × 1.0131). Lengths, charges and moments are r²SCAN's. A route is a chain of hops that carries the defect on without end, at least partly along the named direction, and its migration barrier is its highest point over that defect's lowest form. Either element could hop into the vacancy, making antisites near it (up to three in the search's starts), so the defect is any such group that lacks one Al atom, and it travels whole. Routes that need a second vacancy are left out. The clean boundary has the crystal's composition, and a strongly bound defect may mean that a real one doesn't. Each migration barrier counts from the lowest state in its own cell, so where the boundary binds the mover it can have a higher one than the crystal and still carry more.", "known_errors": "In random cases without a gap, a second search, twice as hard and on another potential, changed the easiest direction's value by 0.03 eV on average (2% of the mean value), and by over 0.1 eV in 4 of 32, and the other direction's by 0.02 eV on average (1% of the mean value), and by over 0.1 eV in 3 of 32. In tests, mostly of metals' grain boundaries, a new search in a cell of about twice the area changed the easiest direction's value by 0.15 eV on average (8% of the mean value), and by over 0.1 eV in 7 of 12, and the other direction's by 0.13 eV on average (6% of the mean value), and by over 0.1 eV in 3 of 11. One ordered boundary or interface at 0 K isn't a real one, which is more disordered and has many routes. ", "lab_check": "Too few measurements could be compared to pass or fail our migration barriers in conducting compounds. The mean error of r²SCAN was 1.56 eV for 3 loosely measured activation energies of guests in films of TiN (205% of their size, with all of ours too high). Such measurements disagree widely, and a film may have open gaps between its grains.", "clean_boundary": {"method": "r²SCAN", "crystal": "CsCl type", "sigma": 5, "disorientation_deg": 36.87, "energy_J_m2": 1.424, "excess_volume_A": 0.25, "work_of_separation_J_m2": 3.66, "roomiest_hole_radius_A": 2.05, "roomiest_hole_radius_in_the_bulk_A": 1.67, "repeat_in_coincidence_cells": 1, "found_by": "A search of 759 trials on interatomic potentials, ranked by the learned PET-MAD, varied the grains' slide, the boundary's number of atoms and its repeat, at the crystal's composition. r²SCAN relaxed the lowest candidates, and this is the lowest of those that ended soundly, or the simplest that ties with it."}, "doubts": ["Some of these results are doubtful; see the notes after them."], "in_the_perfect_crystal": [{"defect": "the Al vacancy", "searched": {"PET-MAD": {"starts": 131, "forms": 96, "paths": 316}, "r²SCAN": {"forms": 9, "paths": 2, "further_tops_looked_at": 2}}, "forms": [{"form": "A", "antisites": ["Ru on Al, 4.9 Å from the empty site"], "element_of_the_empty_site": "Ru", "emptiest_Ru_site_before_it_was_emptied": {"neighbours_A": {"Al": [2.58, 2.58, 2.58, 2.58, 2.58, 2.58, 2.58, 2.58], "Ru": [2.98, 2.98, 2.98, 2.98, 2.98, 2.98]}, "next_atom_beyond_those_A": 4.22, "Voronoi_volume_A3": 13.3}, "nearest_atom_to_that_site_now_A": 2.59, "over_the_lowest_form_eV": {"r²SCAN": 0.0}}, {"form": "B", "antisites": ["Ru on Al, 2.6 Å from the empty site"], "element_of_the_empty_site": "Ru", "emptiest_Ru_site_before_it_was_emptied": {"neighbours_A": {"Al": [2.58, 2.58, 2.58, 2.58, 2.58, 2.58, 2.58, 2.58], "Ru": [2.98, 2.98, 2.98, 2.98, 2.98, 2.98]}, "next_atom_beyond_those_A": 4.22, "Voronoi_volume_A3": 13.3}, "nearest_atom_to_that_site_now_A": 2.34, "over_the_lowest_form_eV": {"r²SCAN": 0.01}}, {"form": "C", "emptiest_Al_site_before_it_was_emptied": {"neighbours_A": {"Ru": [2.58, 2.58, 2.58, 2.58, 2.58, 2.58, 2.58, 2.58], "Al": [2.98, 2.98, 2.98, 2.98, 2.98, 2.98]}, "next_atom_beyond_those_A": 4.22, "Voronoi_volume_A3": 13.3}, "nearest_atom_to_that_site_now_A": 2.48, "over_the_lowest_form_eV": {"r²SCAN": 0.76}}, {"form": "D", "antisites": ["Al on Ru, 3.0 Å from the empty site", "Ru on Al, 2.6 Å from the empty site", "Ru on Al, 2.6 Å from the empty site"], "element_of_the_empty_site": "Ru", "emptiest_Ru_site_before_it_was_emptied": {"neighbours_A": {"Al": [2.58, 2.58, 2.58, 2.58, 2.58, 2.58, 2.58, 2.58], "Ru": [2.98, 2.98, 2.98, 2.98, 2.98, 2.98]}, "next_atom_beyond_those_A": 4.22, "Voronoi_volume_A3": 13.3}, "nearest_atom_to_that_site_now_A": 2.39, "over_the_lowest_form_eV": {"r²SCAN": 1.12}}, {"form": "E", "antisites": ["Al on Ru, 4.2 Å from the empty site", "Ru on Al, 2.6 Å from the empty site", "Ru on Al, 2.6 Å from the empty site"], "element_of_the_empty_site": "Ru", "emptiest_Ru_site_before_it_was_emptied": {"neighbours_A": {"Al": [2.58, 2.58, 2.58, 2.58, 2.58, 2.58, 2.58, 2.58], "Ru": [2.98, 2.98, 2.98, 2.98, 2.98, 2.98]}, "next_atom_beyond_those_A": 4.22, "Voronoi_volume_A3": 13.3}, "nearest_atom_to_that_site_now_A": 2.31, "over_the_lowest_form_eV": {"r²SCAN": 1.13}}, {"form": "F", "antisites": ["Al on Ru, 4.2 Å from the empty site", "Ru on Al, 2.6 Å from the empty site", "Ru on Al, 2.6 Å from the empty site"], "element_of_the_empty_site": "Ru", "emptiest_Ru_site_before_it_was_emptied": {"neighbours_A": {"Al": [2.58, 2.58, 2.58, 2.58, 2.58, 2.58, 2.58, 2.58], "Ru": [2.98, 2.98, 2.98, 2.98, 2.98, 2.98]}, "next_atom_beyond_those_A": 4.22, "Voronoi_volume_A3": 13.3}, "nearest_atom_to_that_site_now_A": 2.3, "over_the_lowest_form_eV": {"r²SCAN": 1.36}}, {"form": "G", "antisites": ["Al on Ru, 3.0 Å from the empty site", "Ru on Al, 2.6 Å from the empty site", "Ru on Al, 4.9 Å from the empty site"], "element_of_the_empty_site": "Ru", "emptiest_Ru_site_before_it_was_emptied": {"neighbours_A": {"Al": [2.58, 2.58, 2.58, 2.58, 2.58, 2.58, 2.58, 2.58], "Ru": [2.98, 2.98, 2.98, 2.98, 2.98, 2.98]}, "next_atom_beyond_those_A": 4.22, "Voronoi_volume_A3": 13.3}, "nearest_atom_to_that_site_now_A": 2.54, "over_the_lowest_form_eV": {"r²SCAN": 1.44}}, {"form": "H", "antisites": ["Al on Ru, 3.0 Å from the empty site", "Ru on Al, 2.6 Å from the empty site", "Ru on Al, 2.6 Å from the empty site"], "element_of_the_empty_site": "Ru", "emptiest_Ru_site_before_it_was_emptied": {"neighbours_A": {"Al": [2.58, 2.58, 2.58, 2.58, 2.58, 2.58, 2.58, 2.58], "Ru": [2.98, 2.98, 2.98, 2.98, 2.98, 2.98]}, "next_atom_beyond_those_A": 4.22, "Voronoi_volume_A3": 13.3}, "nearest_atom_to_that_site_now_A": 2.35, "over_the_lowest_form_eV": {"r²SCAN": 1.72}}], "main_hops": [{"hop": 1, "between_forms": ["C", "B"], "atoms_that_move_A": [["Ru", 2.24]], "Ru_at_the_top": {"neighbours_A": {"Ru": [2.47, 2.48, 2.48], "Al": [2.61, 2.61, 2.61]}, "next_atom_beyond_those_A": 3.16, "Voronoi_volume_A3": 16.4, "Bader_charge_e": -0.6, "moment_muB": 0.2}, "top_over_its_two_ends_eV": {"r²SCAN": [0.73, 1.49]}, "top_over_the_lowest_form_eV": {"r²SCAN": 1.5}}, {"hop": 2, "between_forms": ["H", "B"], "atoms_that_move_A": [["Al", 2.66], ["Ru", 2.37]], "Al_at_the_top": {"neighbours_A": {"Ru": [2.53, 2.59, 2.7, 2.7, 2.83, 3.02, 3.03], "Al": [2.65, 2.69, 2.69, 2.73, 2.75, 2.76]}, "next_atom_beyond_those_A": 4.09, "Voronoi_volume_A3": 13.9, "Bader_charge_e": 1.49, "moment_muB": -0.0}, "top_over_its_two_ends_eV": {"r²SCAN": [0.89, 2.6]}, "top_over_the_lowest_form_eV": {"r²SCAN": 2.61}}], "lowest_route_in_any_direction": {"hops_in_a_repeat": 4, "repeat_A": 4.21, "highest_hop": 2, "migration_barrier_eV": {"r²SCAN": 2.61, "PBEsol": 2.68, "RPBE": 2.48}}}], "at_the_boundary": [{"defect": "the Al vacancy", "searched": {"PET-MAD": {"starts": 795, "forms": 276, "paths": 335}, "r²SCAN": {"forms": 17, "paths": 12, "further_tops_looked_at": 2}}, "forms": [{"form": "A", "antisites": ["Ru on Al, 4.7 Å from the empty site"], "element_of_the_empty_site": "Ru", "emptiest_Ru_site_before_it_was_emptied": {"height_A": 0.3, "neighbours_A": {"Al": [2.41, 2.44, 2.7], "Ru": [2.57, 2.57, 2.77, 2.77, 2.98, 2.98]}, "next_atom_beyond_those_A": 3.18, "Voronoi_volume_A3": 15.1}, "nearest_atom_to_that_site_now_A": 2.08, "over_the_lowest_form_eV": {"r²SCAN": 0.0}}, {"form": "B", "antisites": ["Ru on Al, 5.6 Å from the empty site"], "element_of_the_empty_site": "Ru", "emptiest_Ru_site_before_it_was_emptied": {"height_A": 0.3, "neighbours_A": {"Al": [2.41, 2.44, 2.7], "Ru": [2.57, 2.57, 2.77, 2.77, 2.98, 2.98]}, "next_atom_beyond_those_A": 3.18, "Voronoi_volume_A3": 15.1}, "nearest_atom_to_that_site_now_A": 2.11, "over_the_lowest_form_eV": {"r²SCAN": 0.04}}, {"form": "C", "emptiest_Al_site_before_it_was_emptied": {"height_A": 0.56, "neighbours_A": {"Ru": [2.46, 2.46, 2.59, 2.59, 3.17, 3.17], "Al": [2.65, 2.72, 2.76, 2.85, 2.98, 2.98]}, "next_atom_beyond_those_A": 3.63, "Voronoi_volume_A3": 15.2}, "nearest_atom_to_that_site_now_A": 2.4, "over_the_lowest_form_eV": {"r²SCAN": 0.07}}, {"form": "D", "antisites": ["Ru on Al, 2.5 Å from the empty site"], "element_of_the_empty_site": "Ru", "emptiest_Ru_site_before_it_was_emptied": {"height_A": 2.33, "neighbours_A": {"Al": [2.45, 2.45, 2.46, 2.46, 2.55, 2.55, 2.63, 2.63]}, "next_atom_beyond_those_A": 2.91, "Voronoi_volume_A3": 12.7}, "nearest_atom_to_that_site_now_A": 2.07, "over_the_lowest_form_eV": {"r²SCAN": 0.22}}, {"form": "E", "antisites": ["Al on Ru, 5.6 Å from the empty site", "Ru on Al, 3.0 Å from the empty site"], "element_of_the_empty_site": "Al", "emptiest_Al_site_before_it_was_emptied": {"height_A": 0.56, "neighbours_A": {"Ru": [2.46, 2.46, 2.59, 2.59, 3.17, 3.17], "Al": [2.65, 2.72, 2.76, 2.85, 2.98, 2.98]}, "next_atom_beyond_those_A": 3.63, "Voronoi_volume_A3": 15.2}, "nearest_atom_to_that_site_now_A": 2.26, "over_the_lowest_form_eV": {"r²SCAN": 0.4}}, {"form": "F", "emptiest_Al_site_before_it_was_emptied": {"height_A": 0.56, "neighbours_A": {"Ru": [2.46, 2.46, 2.59, 2.59, 3.17, 3.17], "Al": [2.65, 2.72, 2.76, 2.85, 2.98, 2.98]}, "next_atom_beyond_those_A": 3.63, "Voronoi_volume_A3": 15.2}, "nearest_atom_to_that_site_now_A": 1.55, "host_atoms_well_off_their_sites": 1, "over_the_lowest_form_eV": {"r²SCAN": 0.41}}, {"form": "G", "antisites": ["Ru on Al, 2.6 Å from the empty site"], "element_of_the_empty_site": "Ru", "emptiest_Ru_site_before_it_was_emptied": {"height_A": 1.16, "neighbours_A": {"Al": [2.53, 2.53, 2.59, 2.59, 2.61, 2.61, 2.73, 2.73], "Ru": [2.98, 2.98, 3.1, 3.21, 3.22, 3.22]}, "next_atom_beyond_those_A": 3.55, "Voronoi_volume_A3": 14.3}, "nearest_atom_to_that_site_now_A": 2.33, "over_the_lowest_form_eV": {"r²SCAN": 0.42}}, {"form": "H", "antisites": ["Ru on Al, 4.8 Å from the empty site"], "element_of_the_empty_site": "Ru", "emptiest_Ru_site_before_it_was_emptied": {"height_A": 3.68, "neighbours_A": {"Al": [2.44, 2.44, 2.55, 2.55, 2.58, 2.58, 2.58, 2.58]}, "next_atom_beyond_those_A": 2.9, "Voronoi_volume_A3": 12.8}, "nearest_atom_to_that_site_now_A": 2.24, "over_the_lowest_form_eV": {"r²SCAN": 0.57}}, {"form": "I", "emptiest_Al_site_before_it_was_emptied": {"height_A": 1.51, "neighbours_A": {"Ru": [2.41, 2.45, 2.45, 2.52, 2.52, 2.59, 2.59], "Al": [2.76, 2.79, 2.98, 2.98]}, "next_atom_beyond_those_A": 3.3, "Voronoi_volume_A3": 13.0}, "nearest_atom_to_that_site_now_A": 2.15, "over_the_lowest_form_eV": {"r²SCAN": 0.73}}, {"form": "J", "antisites": ["Ru on Al, 2.4 Å from the empty site"], "element_of_the_empty_site": "Ru", "emptiest_Ru_site_before_it_was_emptied": {"height_A": 0.3, "neighbours_A": {"Al": [2.41, 2.44, 2.7], "Ru": [2.57, 2.57, 2.77, 2.77, 2.98, 2.98]}, "next_atom_beyond_those_A": 3.18, "Voronoi_volume_A3": 15.1}, "nearest_atom_to_that_site_now_A": 1.94, "over_the_lowest_form_eV": {"r²SCAN": 0.8}}, {"form": "K", "antisites": ["Al on Ru, 4.7 Å from the empty site", "Ru on Al, 4.2 Å from the empty site"], "element_of_the_empty_site": "Al", "emptiest_Al_site_before_it_was_emptied": {"height_A": 0.56, "neighbours_A": {"Ru": [2.46, 2.46, 2.59, 2.59, 3.17, 3.17], "Al": [2.65, 2.72, 2.76, 2.85, 2.98, 2.98]}, "next_atom_beyond_those_A": 3.63, "Voronoi_volume_A3": 15.2}, "nearest_atom_to_that_site_now_A": 2.41, "over_the_lowest_form_eV": {"r²SCAN": 1.37}}, {"form": "L", "antisites": ["Al on Ru, 3.2 Å from the empty site", "Ru on Al, 2.6 Å from the empty site", "Ru on Al, 2.6 Å from the empty site"], "element_of_the_empty_site": "Ru", "emptiest_Ru_site_before_it_was_emptied": {"height_A": 1.16, "neighbours_A": {"Al": [2.53, 2.53, 2.59, 2.59, 2.61, 2.61, 2.73, 2.73], "Ru": [2.98, 2.98, 3.1, 3.21, 3.22, 3.22]}, "next_atom_beyond_those_A": 3.55, "Voronoi_volume_A3": 14.3}, "nearest_atom_to_that_site_now_A": 2.41, "over_the_lowest_form_eV": {"r²SCAN": 1.45}}, {"form": "M", "antisites": ["Al on Ru, 3.3 Å from the empty site", "Ru on Al, 2.5 Å from the empty site", "Ru on Al, 2.6 Å from the empty site"], "element_of_the_empty_site": "Ru", "emptiest_Ru_site_before_it_was_emptied": {"height_A": 3.16, "neighbours_A": {"Al": [2.52, 2.52, 2.55, 2.55, 2.61, 2.61, 2.63, 2.63]}, "next_atom_beyond_those_A": 2.98, "Voronoi_volume_A3": 13.7}, "nearest_atom_to_that_site_now_A": 2.14, "over_the_lowest_form_eV": {"r²SCAN": 1.53}}, {"form": "N", "antisites": ["Al on Ru, 2.7 Å from the empty site", "Ru on Al, 3.6 Å from the empty site"], "element_of_the_empty_site": "Al", "emptiest_Al_site_before_it_was_emptied": {"height_A": 0.86, "neighbours_A": {"Ru": [2.5, 2.5, 2.52, 2.52, 2.53, 2.53, 2.7], "Al": [2.72, 2.85, 2.98, 2.98]}, "next_atom_beyond_those_A": 3.31, "Voronoi_volume_A3": 13.5}, "nearest_atom_to_that_site_now_A": 2.44, "over_the_lowest_form_eV": {"r²SCAN": 1.88}}], "main_hops": [{"hop": 1, "between_forms": ["C", "F"], "atoms_that_move_A": [["Al", 1.49]], "Al_at_the_top": {"height_A": 0.26, "neighbours_A": {"Ru": [2.37, 2.48, 2.82, 2.96], "Al": [2.6, 2.68, 2.93, 3.0]}, "next_atom_beyond_those_A": 3.08, "Voronoi_volume_A3": 17.3}, "top_over_its_two_ends_eV": {"r²SCAN": [0.38, 0.05]}, "top_over_the_lowest_form_eV": {"r²SCAN": 0.45}}, {"hop": 2, "between_forms": ["N", "K"], "atoms_that_move_A": [["Al", 2.34]], "Al_at_the_top": {"height_A": 0.16, "neighbours_A": {"Ru": [2.44, 2.44, 2.7, 2.7], "Al": [2.6]}, "next_atom_beyond_those_A": 3.14, "Voronoi_volume_A3": 17.8, "moment_muB": 0.0}, "top_over_its_two_ends_eV": {"r²SCAN": [0.44, 0.95]}, "top_over_the_lowest_form_eV": {"r²SCAN": 2.32}}, {"hop": 3, "between_forms": ["G", "A"], "atoms_that_move_A": [["Ru", 3.35]], "Ru_at_the_top": {"height_A": 0.81, "neighbours_A": {"Al": [2.32, 2.47, 2.49, 2.8, 2.9], "Ru": [2.46, 2.6]}, "next_atom_beyond_those_A": 3.05, "Voronoi_volume_A3": 16.5, "Bader_charge_e": -1.32, "moment_muB": 0.71}, "top_over_its_two_ends_eV": {"r²SCAN": [1.93, 2.35]}, "top_over_the_lowest_form_eV": {"r²SCAN": 2.35}}, {"hop": 4, "between_forms": ["L", "K"], "atoms_that_move_A": [["Ru", 2.75]], "Ru_at_the_top": {"height_A": 0.73, "neighbours_A": {"Ru": [2.44, 2.44, 2.94], "Al": [2.47, 2.55, 2.61, 2.73]}, "next_atom_beyond_those_A": 3.09, "Voronoi_volume_A3": 16.0, "moment_muB": 0.21}, "top_over_its_two_ends_eV": {"r²SCAN": [1.21, 1.29]}, "top_over_the_lowest_form_eV": {"r²SCAN": 2.66}}, {"hop": 5, "between_forms": ["M", "J"], "atoms_that_move_A": [["Al", 2.48], ["Ru", 2.23]], "Al_at_the_top": {"height_A": 0.66, "neighbours_A": {"Ru": [2.57, 2.6, 2.61, 2.67, 2.76, 2.8, 2.98, 3.17], "Al": [2.63]}, "next_atom_beyond_those_A": 3.34, "Voronoi_volume_A3": 16.7, "Bader_charge_e": 1.76, "moment_muB": -0.0}, "top_over_its_two_ends_eV": {"r²SCAN": [1.2, 1.94]}, "top_over_the_lowest_form_eV": {"r²SCAN": 2.74}}], "lowest_route_along_[001]": {"hops_in_a_repeat": 2, "repeat_A": {"[001]": 2.98, "[1-30]": 0.0}, "highest_hop": 1, "migration_barrier_eV": {"r²SCAN": 0.45, "PBEsol": 0.26, "RPBE": 0.3}}, "lowest_route_along_[1-30]": {"highest_hop": 5, "migration_barrier_eV": {"r²SCAN": 2.74, "PBEsol": 2.4, "RPBE": 2.33}}}], "result": {"in the perfect crystal": {"migration_barrier_eV": {"r²SCAN": 2.61, "PBEsol": 2.68, "RPBE": 2.48}}, "along [001]": {"migration_barrier_eV": {"r²SCAN": 0.45, "PBEsol": 0.26, "RPBE": 0.3}}, "along [1-30]": {"migration_barrier_eV": {"r²SCAN": 2.74, "PBEsol": 2.4, "RPBE": 2.33}}, "segregation_energy_eV_negative_if_bound": {"r²SCAN": -1.14, "PBEsol": -1.12, "RPBE": -1.11}, "easiest_top_over_the_lowest_state_in_the_perfect_crystal_eV": {"r²SCAN": -0.69, "PBEsol": -0.86, "RPBE": -0.81}, "easiest_direction_less_the_perfect_crystal_eV": {"r²SCAN": -2.16, "PBEsol": -2.43, "RPBE": -2.18}, "agreement": "The methods agree on the sign. In r²SCAN, PBEsol and RPBE the migration barrier is lower along the boundary. They span 0.27 eV, or 11% of the largest.", "with_the_segregation_energy_counted": {"about": "That difference plus the segregation energy is the change in the activation energy of the flux that this defect carries, while it's dilute and in equilibrium with the perfect crystal. A strongly bound one soon fills its sites, and then gains less. Another defect may carry more.", "easiest_direction_less_the_perfect_crystal_eV": {"r²SCAN": -3.3, "PBEsol": -3.55, "RPBE": -3.29}, "agreement": "The methods agree on the sign. In r²SCAN, PBEsol and RPBE that flux has a lower activation energy along the boundary. They span 0.26 eV, or 7% of the largest."}, "log10_rates": {"about": "The common logarithm of (kT/h) exp(−E/kT), per second, with that migration barrier as E. The prefactor is assumed, and entropies and correlation are left out, so it may be off by a few powers of ten. It's for a defect that is already there.", "at_100_C": {"easiest direction": {"r²SCAN": 6.8, "PBEsol": 9.4, "RPBE": 8.8, "spread": 2.6}, "perfect crystal": {"r²SCAN": -22.4, "PBEsol": -23.3, "RPBE": -20.6, "spread": 2.7}}, "at_400_C": {"easiest direction": {"r²SCAN": 9.8, "PBEsol": 11.2, "RPBE": 10.9, "spread": 1.4}, "perfect crystal": {"r²SCAN": -6.4, "PBEsol": -6.9, "RPBE": -5.4, "spread": 1.5}}}}, "structures": {"of": "the Al vacancy, at the boundary, relaxed in r²SCAN", "cell_A": [[8.9491, 0.0, 0.0], [0.0, 9.4332, 0.0], [0.0, 0.0, 25.0331]], "boundary_at_z_A": 12.52, "symbols": "Ru Ru Ru Ru Ru Ru Ru Ru Ru Ru Ru Ru Al Al Al Al Al Al Al Al Al Al Al Al Ru Ru Ru Ru Ru Ru Ru Ru Ru Ru Ru Ru Ru Ru Ru Ru Ru Ru Ru Ru Ru Ru Ru Ru Ru Ru Ru Ru Ru Ru Ru Ru Ru Ru Ru Ru Ru Ru Ru Ru Ru Ru Ru Ru Ru Ru Ru Ru Ru Ru Ru Ru Ru Ru Ru Ru Ru Ru Ru Ru Ru Ru Ru Ru Ru Ru Al Al Al Al Al Al Al Al Al Al Al Al Al Al Al Al Al Al Al Al Al Al Al Al Al Al Al Al Al Al Al Al Al Al Al Al Al Al Al Al Al Al Al Al Al Al Al Al Al Al Al Al Al Al Al Al Al Al Al Al Al Al Al Al Al", "lowest_form_A": [[1.49, 8.68, 0.61], [1.49, 5.92, 1.69], [1.49, 3.82, 23.87], [0.0, 6.54, 24.73], [4.47, 8.68, 0.61], [4.47, 5.92, 1.69], [4.47, 3.82, 23.87], [2.98, 6.54, 24.73], [7.46, 8.68, 0.61], [7.46, 5.92, 1.69], [7.46, 3.82, 23.87], [5.97, 6.54, 24.73], [0.0, 4.1, 0.86], [0.0, 0.98, 1.96], [0.0, 8.63, 23.53], [0.0, 1.79, 24.47], [2.98, 4.1, 0.86], [2.98, 0.98, 1.96], [2.98, 8.63, 23.53], [2.98, 1.79, 24.47], [5.97, 4.1, 0.86], [5.97, 0.98, 1.96], [5.97, 8.63, 23.53], [5.97, 1.79, 24.47], [1.49, 2.97, 2.55], [1.49, 0.11, 3.69], [1.49, 6.74, 4.5], [1.49, 3.89, 5.5], [1.49, 1.07, 6.45], [1.49, 7.66, 7.44], [1.47, 4.84, 8.28], [1.5, 2.02, 9.36], [1.43, 8.56, 10.24], [1.51, 5.7, 11.27], [7.44, 5.7, 11.27], [1.56, 0.48, 13.1], [1.47, 3.48, 14.09], [1.48, 6.45, 15.04], [1.49, 9.31, 16.22], [1.48, 2.67, 16.96], [1.49, 5.52, 17.98], [1.49, 8.37, 18.94], [1.49, 1.79, 19.92], [1.49, 4.6, 20.74], [1.49, 7.44, 21.86], [1.49, 0.95, 22.7], [4.47, 2.97, 2.56], [4.47, 0.11, 3.69], [4.47, 6.73, 4.51], [4.47, 3.9, 5.5], [4.48, 1.07, 6.45], [4.48, 7.65, 7.42], [4.48, 4.88, 8.24], [4.48, 2.03, 9.39], [4.48, 8.51, 10.22], [4.48, 5.66, 11.36], [3.14, 2.95, 12.19], [4.48, 0.76, 13.14], [4.48, 3.5, 14.28], [4.48, 6.41, 15.06], [4.48, 9.32, 16.22], [4.48, 2.69, 16.96], [4.48, 5.51, 17.97], [4.47, 8.37, 18.94], [4.47, 1.8, 19.92], [4.47, 4.59, 20.74], [4.47, 7.44, 21.86], [4.47, 0.95, 22.7], [7.46, 2.97, 2.55], [7.46, 0.11, 3.69], [7.46, 6.74, 4.5], [7.46, 3.89, 5.5], [7.46, 1.07, 6.45], [7.46, 7.66, 7.44], [7.48, 4.84, 8.28], [7.45, 2.02, 9.36], [7.53, 8.56, 10.24], [0.0, 7.7, 12.22], [5.81, 2.95, 12.19], [7.39, 0.48, 13.1], [7.48, 3.48, 14.09], [7.48, 6.45, 15.04], [7.46, 9.3, 16.22], [7.47, 2.68, 16.96], [7.46, 5.52, 17.98], [7.46, 8.37, 18.95], [7.46, 1.79, 19.92], [7.46, 4.6, 20.74], [7.46, 7.44, 21.86], [7.46, 0.95, 22.7], [0.0, 7.75, 2.64], [0.0, 4.83, 3.63], [0.0, 2.04, 4.55], [0.0, 8.58, 5.57], [0.0, 5.82, 6.39], [0.0, 2.92, 7.41], [0.0, 0.16, 8.34], [0.0, 6.64, 9.32], [0.0, 3.91, 10.19], [0.0, 1.08, 11.19], [0.0, 5.32, 13.27], [0.0, 8.42, 14.5], [0.0, 1.64, 15.02], [0.0, 4.58, 16.07], [0.0, 7.37, 17.06], [0.0, 0.86, 18.06], [0.0, 3.61, 18.86], [0.0, 6.52, 19.9], [0.0, 9.3, 20.81], [0.0, 2.82, 21.81], [0.0, 5.48, 22.52], [2.98, 7.75, 2.64], [2.98, 4.83, 3.63], [2.98, 2.05, 4.55], [2.98, 8.58, 5.56], [2.96, 5.82, 6.39], [2.99, 2.93, 7.4], [3.0, 0.14, 8.32], [2.97, 6.67, 9.31], [3.0, 3.99, 10.01], [2.98, 0.85, 11.02], [2.91, 7.73, 12.0], [2.96, 5.32, 13.35], [3.01, 8.4, 14.51], [2.94, 1.64, 15.09], [2.92, 4.58, 16.09], [2.98, 7.36, 17.05], [2.98, 0.87, 18.07], [2.98, 3.61, 18.86], [2.99, 6.52, 19.89], [2.98, 9.3, 20.81], [2.98, 2.82, 21.81], [2.98, 5.48, 22.52], [5.96, 7.75, 2.64], [5.97, 4.83, 3.63], [5.97, 2.05, 4.55], [5.97, 8.58, 5.56], [5.99, 5.82, 6.39], [5.96, 2.93, 7.4], [5.96, 0.14, 8.32], [5.98, 6.67, 9.31], [5.96, 3.99, 10.0], [5.97, 0.85, 11.02], [6.04, 7.73, 12.0], [6.0, 5.33, 13.35], [5.94, 8.4, 14.51], [6.01, 1.64, 15.09], [6.03, 4.58, 16.09], [5.97, 7.36, 17.05], [5.97, 0.87, 18.07], [5.97, 3.61, 18.86], [5.96, 6.52, 19.89], [5.97, 9.3, 20.81], [5.97, 2.82, 21.81], [5.96, 5.48, 22.52]], "top_of_the_easiest_route_A": [[1.49, 8.68, 0.61], [1.49, 5.92, 1.69], [1.49, 3.82, 23.87], [0.0, 6.54, 24.73], [4.47, 8.68, 0.61], [4.47, 5.92, 1.69], [4.47, 3.82, 23.87], [2.98, 6.54, 24.73], [7.46, 8.68, 0.61], [7.46, 5.92, 1.69], [7.46, 3.82, 23.87], [5.97, 6.54, 24.73], [0.0, 4.1, 0.86], [0.0, 0.98, 1.96], [0.0, 8.63, 23.53], [0.0, 1.79, 24.47], [2.98, 4.1, 0.86], [2.98, 0.98, 1.96], [2.98, 8.63, 23.53], [2.98, 1.79, 24.47], [5.97, 4.1, 0.86], [5.97, 0.98, 1.96], [5.97, 8.63, 23.53], [5.97, 1.79, 24.47], [1.49, 2.95, 2.54], [1.49, 0.09, 3.69], [1.48, 6.7, 4.49], [1.48, 3.84, 5.49], [1.48, 1.0, 6.44], [1.48, 7.58, 7.44], [1.48, 4.78, 8.23], [1.48, 1.92, 9.38], [1.45, 8.45, 10.1], [1.49, 5.41, 11.31], [0.02, 2.93, 12.19], [1.52, 0.84, 13.17], [1.49, 3.64, 14.16], [1.53, 6.6, 14.99], [1.49, 9.38, 16.15], [1.5, 2.79, 16.98], [1.5, 5.62, 17.99], [1.5, 8.43, 18.93], [1.5, 1.84, 19.91], [1.5, 4.63, 20.75], [1.5, 7.47, 21.86], [1.49, 0.96, 22.69], [4.47, 2.95, 2.54], [4.47, 0.09, 3.69], [4.47, 6.7, 4.49], [4.47, 3.84, 5.5], [4.47, 1.0, 6.45], [4.46, 7.58, 7.43], [4.46, 4.78, 8.22], [4.47, 1.91, 9.39], [4.42, 8.38, 10.27], [4.48, 5.56, 11.32], [2.99, 2.93, 12.19], [4.5, 0.9, 13.19], [4.48, 3.59, 14.19], [4.51, 6.54, 15.09], [4.5, 9.4, 16.2], [4.48, 2.78, 17.0], [4.49, 5.61, 18.0], [4.49, 8.44, 18.93], [4.48, 1.84, 19.91], [4.48, 4.63, 20.75], [4.48, 7.47, 21.86], [4.48, 0.96, 22.69], [7.46, 2.95, 2.54], [7.45, 0.09, 3.69], [7.45, 6.7, 4.49], [7.45, 3.84, 5.49], [7.43, 1.0, 6.44], [7.45, 7.58, 7.43], [7.44, 4.78, 8.22], [7.44, 1.92, 9.39], [7.49, 8.4, 10.2], [7.43, 5.47, 11.31], [5.98, 2.94, 12.19], [7.45, 0.91, 13.19], [7.5, 3.63, 14.16], [7.46, 6.55, 15.07], [7.49, 9.39, 16.16], [7.48, 2.79, 16.99], [7.48, 5.61, 18.0], [7.48, 8.44, 18.93], [7.47, 1.84, 19.91], [7.46, 4.63, 20.75], [7.46, 7.47, 21.86], [7.46, 0.96, 22.69], [-0.0, 7.75, 2.64], [-0.0, 4.79, 3.63], [-0.01, 2.01, 4.55], [-0.01, 8.52, 5.56], [-0.01, 5.76, 6.37], [-0.01, 2.84, 7.39], [-0.04, 0.1, 8.3], [-0.02, 6.52, 9.38], [-0.04, 3.86, 9.96], [-0.01, 0.7, 11.12], [-0.0, 5.57, 13.3], [-0.03, 8.49, 14.29], [0.02, 1.77, 15.13], [0.03, 4.72, 16.1], [0.02, 7.47, 17.01], [0.02, 0.93, 18.03], [0.01, 3.68, 18.88], [0.01, 6.58, 19.9], [0.01, 9.35, 20.81], [0.01, 2.84, 21.81], [0.0, 5.5, 22.53], [2.98, 7.74, 2.64], [2.98, 4.79, 3.63], [2.98, 2.01, 4.55], [2.97, 8.52, 5.56], [2.97, 5.77, 6.36], [2.98, 2.83, 7.4], [3.0, 0.08, 8.33], [2.97, 6.54, 9.36], [3.0, 3.88, 9.96], [2.97, 0.72, 11.09], [2.0, 7.65, 12.26], [3.04, 5.43, 13.36], [3.08, 8.55, 14.44], [2.98, 1.78, 15.15], [2.99, 4.7, 16.11], [2.99, 7.47, 17.03], [2.98, 0.93, 18.03], [2.99, 3.68, 18.88], [3.0, 6.58, 19.9], [2.99, 9.35, 20.81], [2.99, 2.84, 21.81], [2.99, 5.5, 22.53], [5.96, 7.74, 2.64], [5.96, 4.8, 3.63], [5.96, 2.01, 4.54], [5.96, 8.52, 5.56], [5.96, 5.78, 6.36], [5.95, 2.83, 7.4], [5.94, 0.02, 8.38], [5.95, 6.57, 9.3], [5.94, 3.9, 9.98], [5.96, 0.71, 11.08], [6.02, 7.55, 11.94], [5.96, 5.39, 13.38], [5.98, 8.54, 14.43], [5.99, 1.78, 15.16], [5.98, 4.68, 16.13], [5.99, 7.47, 17.05], [6.0, 0.93, 18.04], [5.98, 3.68, 18.88], [5.98, 6.58, 19.9], [5.97, 9.35, 20.81], [5.97, 2.84, 21.81], [5.97, 5.5, 22.53]]}, "notes_on_the_results": {"doubts": ["For the Al vacancy, in the perfect crystal: the final single point at its lowest form is magnetic, which lowers it by 0.44 eV in r²SCAN, 0.11 eV in PBEsol and 0.19 eV in RPBE, and it wasn't relaxed in that state.", "For the Al vacancy, in the perfect crystal: the final single point at its highest point in any direction is magnetic, which lowers it by 0.10 eV in r²SCAN, and it wasn't relaxed in that state."]}, "run_times": ["search for forms and paths on the learned potential PET-MAD (155 atoms): 4,169 s on 16 vCPUs (AMD EPYC).", "r²SCAN relaxations of forms, paths and saddles in the DFT code, 38 runs (127 to 155 atoms): 115 to 1,969 s each on 8 vCPUs (AMD EPYC, Intel Xeon).", "search for forms and paths on the learned potential PET-MAD, 11 runs (127 to 155 atoms): 4 to 3,235 s each on 8 vCPUs (AMD EPYC, Intel Xeon).", "r²SCAN single point, with a search for lower electronic states, in the DFT code, 31 runs (127 to 156 atoms): 28 to 72 s each on one H200.", "PBEsol stresses of the perfect crystal, for its lattice, in the DFT code (2 atoms): 5 s on 16 vCPUs (AMD EPYC).", "PBEsol single point, with a search for lower electronic states, in the DFT code, 9 runs (127 to 156 atoms): 17 to 23 s each on one H200.", "RPBE stresses of the perfect crystal, for its lattice, in the DFT code (2 atoms): 5 s on 16 vCPUs (AMD EPYC).", "RPBE single point, with a search for lower electronic states, in the DFT code, 9 runs (127 to 156 atoms): 17 to 27 s each on one H200."]}